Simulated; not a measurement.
{"formula": "Ni5SiBi", "space_group": "P4/mmm", "property": "orbital make-up of the electronic states", "method": {"name": "r²SCAN, with Löwdin's projections of the states", "program": "our DFT code", "known_error": "In our tests on 61 crystals, our DFT code and VASP agreed within 0.05 eV on a centre and 1 point on a share nine times in ten, but another choice of orbitals often changes a share by 10 to 60% of itself, and typically moves a centre by 0.1 eV, or by 0.3 for an early metal's d and 0.7 for a metal's p."}, "notes": ["Our DFT code projects the states on free atoms' orbitals, made orthogonal by Löwdin's method, and our own script averages over energy, so counts and shares are approximate.", "A shell's centre is the mean energy of the middle 80% of its filled states, over all its element's atoms, and its marks are the means around their 10% and 90% points. Its count includes its share of the bonds, so a formally empty shell has one too.", "Energies are from the Fermi level, and states are counted down to −12 eV, or −17 for Si 3p, Bi 6s and Bi 6p. A shell may have gaps between its marks, so its centre is a mean and needn't be a level. Weight in a distant band can pull a mark far out, and the centre too.", "Densities of states are of both spins, and are converged to about 5%, except beside narrow peaks and in dips. Those at the Fermi level are averaged over about 0.1 eV, so beside a steep edge they take in its tail.", "The rest of the states lies in shells that aren't named, such as most elements' outer s, or in no orbital, as between the atoms. Most metals' empty p shells aren't projected on, so their neighbours' counts and shares take in part of that weight.", "These states are calculated without spin–orbit coupling, which would split Bi 6p."], "values": {"filled_shells": {"Ni 3d": {"electrons_per_atom": 8.9, "centre_eV": -2.03, "lower_mark_eV": -3.8, "upper_mark_eV": -0.9}, "Si 3p": {"electrons_per_atom": 3.2, "centre_eV": -4.47, "lower_mark_eV": -6.5, "upper_mark_eV": -1.7}, "Bi 6s": {"electrons_per_atom": 1.7, "centre_eV": -12.43, "lower_mark_eV": -13.6, "upper_mark_eV": -6.5}, "Bi 6p": {"electrons_per_atom": 3.6, "centre_eV": -5.03, "lower_mark_eV": -7.0, "upper_mark_eV": -2.2}}, "states_at_the_fermi_level_per_eV_per_atom": 0.49, "mean_states_per_eV_per_atom_in_ranges_from_the_fermi_level": {"−1.5 to 0 eV": 1.56, "−0.3 to 0 eV": 0.38, "0 to 0.3 eV": 0.6, "0 to 1.5 eV": 0.44}, "shares_at_the_fermi_level_percent": {"Ni 3d": 73, "Bi 6p": 14, "Si 3p": 3, "Bi 6s": 1, "the rest": 9}, "states_at_the_fermi_level_per_eV_per_atom_of_its_element": {"Ni 3d": 0.5, "Si 3p": 0.11, "Bi 6s": 0.033, "Bi 6p": 0.49}}, "structure": {"cell": {"a": 3.76, "c": 6.399}, "sites": [["Ni", "1a", 0, 0, 0], ["Ni", "4i", 0, 0.5, 0.2993], ["Si", "1b", 0, 0, 0.5], ["Bi", "1c", 0.5, 0.5, 0]], "relaxed_in": "r²SCAN", "starting_structure": "a guess, made by putting other elements into a structure that a learned potential had relaxed, and scaling its cell"}, "ground_state": {"method": "r²SCAN", "program": "our DFT code", "energy_above_hull_meV_per_atom": 178, "magnetic_order": "none"}, "notes_on_the_results": {"notes": ["Within 1.5 eV of the Fermi level the density of states, per eV and atom and averaged over about 0.1 eV, is highest (3.59) at −1.40 eV. It stays above half of that from −2.12 to −1.07 eV, which reaches beyond those 1.5 eV. Within 1.5 eV of the Fermi level it is lowest (0.20) at −0.35 eV."]}, "run_times": {"this_property": ["Our DFT code, r²SCAN single point with density of states (7 atoms, 600 k-points, 3,564-point k-mesh for the density of states): 41 s on 4 vCPUs (AMD EPYC)."]}}